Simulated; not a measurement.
{"formula": "PtSbAs", "space_group": "P2_13", "property": "elastic stiffness", "method": {"name": "r²SCAN, from the stresses under strains of about 1% with the atoms relaxed, at 0 K", "program": "dft", "known_error": "In our tests of r²SCAN on semiconductors and insulators without moments, the bulk modulus was typically 6% from the measured one (167 crystals), and the shear modulus 4%, mostly too high (57)."}, "notes": ["The constants are the independent ones, in Voigt's notation.", "The first three moduli are a polycrystal's, as Hill's means of Reuss's and Voigt's bounds, and they give the sound speeds and the Debye temperature. The hydrostatic bulk modulus is a single crystal's, in the limit of zero pressure. The minimum conductivity is Cahill's estimate of what vibrations alone would carry in the same solid fully disordered, at high temperature, and isn't the crystal's.", "An elastically stable crystal can still have unstable vibrations.", "The values leave out spin–orbit coupling."], "caution": "The crystal's structure or ground state is in some doubt; see the notes after the results.", "values": {"bulk_modulus_GPa": 133, "shear_modulus_GPa": 82.2, "young_modulus_GPa": 204, "poisson_ratio": 0.24, "elastically_stable": true, "elastic_constants_GPa": {"C11": 279, "C12": 59.2, "C44": 67.6}, "density_g_per_cm3": 10.6, "hydrostatic_bulk_modulus_GPa": 133, "bulk_modulus_bounds_GPa": [133, 133], "shear_modulus_bounds_GPa": [79.9, 84.6], "universal_anisotropy_index": 0.29, "bulk_over_shear_modulus": 1.61, "young_moduli_along_x_y_z_GPa": [258, 258, 258], "linear_compressibilities_along_x_y_z_per_TPa": [2.52, 2.52, 2.52], "longitudinal_sound_speed_km_per_s": 4.78, "transverse_sound_speed_km_per_s": 2.78, "mean_sound_speed_km_per_s": 3.09, "debye_temperature_K": 336, "minimum_lattice_thermal_conductivity_W_per_m_K": 0.77}, "structure": {"cell": {"a": 6.26}, "sites": [["Pt", "4a", 0.0088, 0.0088, 0.0088], ["Sb", "4a", 0.3801, 0.3801, 0.3801], ["As", "4a", 0.621, 0.621, 0.621]], "relaxed_in": "r²SCAN", "starting_structure": "a guess, made by putting other elements into another crystal's structure, and relaxing or resizing it with learned potentials"}, "ground_state": {"method": "r²SCAN", "program": "dft", "energy_above_hull_meV_per_atom": 19, "magnetic_order": "none"}, "notes_on_the_results": {"notes": ["The remaining notes are on the crystal's structure and ground state.", "Without spin–orbit coupling, a narrow gap in r²SCAN of a compound of Sb, Te, Hg or Tl can be too wide as well as too narrow."]}, "run_times": {"this_property": ["r²SCAN relaxation in a fixed cell for the elastic constants, 2 runs (12 atoms, 11×11×11 k-mesh, 5 steps): 5.8 to 7.6 min each on 16 vCPUs (AMD EPYC)."]}}